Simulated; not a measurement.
{"reaction": "CrO2Cl2 + (CH3)3CNH2 → CrO2((CH3)3CNH)Cl + HCl", "what": "Protolysis in the gas: the (CH3)3CNH of (CH3)3CNH2 takes the place of Cl on Cr, and that leaves with its H.", "about": "One reaction of two uncharged molecules in the gas. The first is a precursor for atomic layer or chemical vapour deposition, a fragment of one or the product of its earlier exchanges, and the other a co-reactant, etchant, by-product or radical that it may meet. Such reactions run where doses overlap, and are only analogues of those on a surface. The reaction was listed by rule, so the same pair may react faster in another way, and its molecules may never have been made. Each is taken as a monomer, though some, such as BH3 and many of Al's, dimerise. Formulas show which atoms are joined, and no multiple bonds.", "method": {"program": "PySCF 2.15.1, in Gaussian basis sets with density fitting. Elements beyond Kr have scalar-relativistic core potentials, and lighter ones no relativity.", "search": "The learned potential OrbMol-v2 searched each molecule's shapes, conformers and spins. It sought the path from random guesses with the bonds half made, and by drawing the free molecules together, and followed each saddle down on both sides. Isomers of one complex are taken to interconvert freely.", "structures": "The lowest few forms of each molecule and the lowest path's saddles were relaxed in ωB97X-D3(BJ), in def2-TZVP with def2-SVP on C and H. So were that path's intermediates, and the reactants' complex and the deepest one where the potential binds them by over 34 kJ/mol, in one whole spin. That functional also gave the harmonic vibrations (by finite differences), the dipoles, the Mayer bond orders and the Hirshfeld charges, whose free atoms are spherical, spin-restricted Hartree–Fock ones.", "energies": "Single points on those structures in def2-TZVPD, with no counterpoise correction. ωB97M-V is the main method, and each molecule has the spin that is lowest in it. Open shells are unrestricted, and so is a singlet saddle, pair's complex or molecule with a partly filled d shell, where ωB97X-D3(BJ) finds that lower. Those states were tested for stability only in that functional, from which the others start. The d⁰ molecules of Cr, Ru and Os were tested too, unless a doubt says otherwise, but are taken as open shells only where all four functionals prefer that by 8 kJ/mol or more, since exact exchange favours it. Other singlet molecules are restricted and untested. r²SCAN has no exact exchange, and usually puts barriers too low. Spin–orbit coupling is left out, but for the levels of free O, OH and halogen atoms, which are from separate first-order PBE0 runs in our DFT code.", "CCSD(T)": "On restricted Hartree–Fock orbitals with a frozen core, in def2-TZVPP, plus MP2's change on going to def2-QZVPP. It isn't extrapolated to a complete basis. Transition metals' outer s and p shells, and the d shells of Ga to Br and In to I, are correlated in these valence bases with no counterpoise correction, which overbinds their saddles and complexes (by up to 26 kJ/mol, or 39%, in a few tests in MP2).", "thermal_terms": "Ideal gases at 1 bar, of rigid rotors with unscaled harmonic vibrations, each in one conformer. The entropy of modes under about 100 cm⁻¹ is damped by Grimme's formula. All the methods share these terms.", "rates": "Transition-state theory from the free reactants over each saddle, with Eckart's tunnelling. That is in series with their meeting, as hard spheres 5 Å across, and with the products' parting, by detailed balance with such a meeting (or for a single product, with its falling apart at kT/h). They're forward rates, in the limit of high pressure, with any complex in a steady state. An error of 10 kJ/mol changes one eightfold at 300 °C. The shared entropies' error can be tenfold too, and isn't in the spread."}, "known_errors": ["Against measurements on small molecules, ωB97M-V missed three of our five marks. Its reaction enthalpies are off by 7 kJ/mol on average (8%) in 27 cases with no transition metal, which passed, and by 20 (24%) in 14 with one, which missed. Its 16 rates of abstraction are off threefold on average, which passed. Its 12 other rates are off twentyfold, and their changes between like cases by 106%, which missed. The worst are its only two of transition metals: Ti(NMe2)4 with NH3 is ten million times too slow, for no known reason, and Fe(CO)4 with H2, which changes spin, 20,000 times too fast. Its 20 activation energies are off by 7 kJ/mol (42%), which missed. In that order CCSD(T), which lacks that Ti case, is off by 6%, 16%, elevenfold, eightfold and 21%. Four more cases have no calculated rate. Nearly all the rates are of silanes and germanes, and none is of Mo, W, Ru, Rh or Ir, nor of an exchange between centres, a silylation, an addition to an oxo or a transfer of O.", "In 47 random cases with a rate, most of them small, a separate search from other random starts gave one over ten times higher in 1 (2%), by 300,000 times, and over ten times lower in 2.", "DFT refines only the potential's lowest saddle for a stage, unless that fails. "], "molecules": {"CrO2Cl2": {"spin": "singlet", "reacting_bonds": ["Cr–Cl 2.11 Å, order 1.05"], "charges_e": ["Cr +0.70"], "dipole_D": 0.34, "symmetry_number": 2}, "(CH3)3CNH2": {"spin": "singlet", "reacting_bonds": ["H–N 1.02 Å, order 0.99"], "dipole_D": 1.29, "symmetry_number": 1}, "CrO2((CH3)3CNH)Cl": {"spin": "singlet", "reacting_bonds": ["Cr–N 1.76 Å, order 1.18"], "charges_e": ["Cr +0.69"], "dipole_D": 5.19, "symmetry_number": 1}, "HCl": {"spin": "singlet", "reacting_bonds": ["H–Cl 1.28 Å, order 0.99"], "dipole_D": 1.26, "symmetry_number": 1}}, "reaction_enthalpy_at_298_K_kJ_mol": {"ωB97M-V": -12.8, "PW6B95-D3(BJ)": -11.4, "PBE0-D3(BJ)": -12.2, "r²SCAN-D4": -9.3, "CCSD(T)": -24.8, "range": "15.5 kJ/mol, 110% of their mean size", "signs": "agree"}, "of_which_zero_point_kJ_mol": -11.4, "reaction_entropy_at_298_K_J_mol_K": -25.7, "ωB97M-V_reaction_free_energy_at_1_bar_kJ_mol": {"100 °C": -2.6, "200 °C": 0.5, "300 °C": 3.6, "400 °C": 6.7}, "paths": [{"whole_spin": "singlet", "tries": 144, "path": "The lowest found. A lower one may exist.", "stages": [{"saddle_between": "the reactants' complex and the products' complex, by descents in DFT", "imaginary_mode_cm-1": "426i", "enthalpy_over_the_free_reactants_at_298_K_kJ_mol": {"ωB97M-V": 38.6, "PW6B95-D3(BJ)": 39.3, "PBE0-D3(BJ)": 27.5, "r²SCAN-D4": 24.8, "range": "14.5 kJ/mol, 45% of their mean size", "signs": "agree"}, "of_which_zero_point_kJ_mol": -6.9, "entropy_at_298_K_J_mol_K": -178.4, "parting": ["Cr–Cl 3.25 Å, order 0.20", "H–N 1.19 Å, order 0.51"], "forming": ["Cr–N 1.92 Å, order 0.82", "H–Cl 1.63 Å, order 0.53"], "charge_on_the_first_reactants_atoms_e": -0.26, "structure_Å": "Cr 0.00 0.00 0.00; Cl -2.54 0.53 -1.96; Cl -1.36 0.86 1.35; O 0.73 1.05 -0.83; O 1.05 -0.74 0.85; C 0.27 -3.54 -0.59; H 0.86 -3.12 0.24; H 0.91 -3.62 -1.48; H -0.05 -4.55 -0.30; C -0.96 -2.68 -0.88; C -1.86 -2.54 0.35; H -2.68 -1.83 0.16; H -2.29 -3.51 0.61; H -1.29 -2.19 1.23; C -1.76 -3.25 -2.06; H -2.64 -2.62 -2.28; H -2.11 -4.27 -1.81; H -1.14 -3.32 -2.96; N -0.54 -1.31 -1.30; H -1.44 -0.65 -1.71; H 0.15 -1.36 -2.05"}]}], "rates": {"°C": [100, 200, 300, 400], "log10_rate_constant_cm3_per_molecule_and_s": {"ωB97M-V": [-21.2, -20.0, -19.2, -18.6], "PW6B95-D3(BJ)": [-21.3, -20.1, -19.2, -18.7], "PBE0-D3(BJ)": [-19.6, -18.8, -18.2, -17.7], "r²SCAN-D4": [-19.3, -18.5, -17.9, -17.5], "range": [2.0, 1.6, 1.3, 1.2]}, "ωB97M-V_log10_chance_per_collision": [-11.7, -10.5, -9.8, -9.2], "ωB97M-V_limited_at_300_°C_by": "a saddle", "ωB97M-V_tunnelling_factor_at_the_highest_saddle": [1.1, 1.1, 1.1, 1.0]}, "run_times": ["search over shapes, conformers and spins, with the learned potential OrbMol-v2, 4 runs (2 to 19 atoms): 10 to 124 s each on 4 vCPUs (AMD EPYC).", "ωB97X-D3(BJ) relaxations and vibrations, and single points in four functionals, in PySCF, 4 runs (5 to 19 atoms): 191 to 3,008 s each on 8 vCPUs (AMD EPYC, Intel Xeon).", "ωB97X-D3(BJ) relaxations and vibrations, and single points in four functionals, in PySCF, 2 runs (2 to 16 atoms): 8 to 340 s each on 4 vCPUs (AMD EPYC).", "search for a reaction's path, with the learned potential OrbMol-v2, 2 runs (21 atoms): 785 to 814 s each on 16 vCPUs (AMD EPYC).", "ωB97X-D3(BJ) saddle search and vibrations, and single points in four functionals, in PySCF (21 atoms): 3,223 s on 16 vCPUs (AMD EPYC).", "CCSD(T) in a triple-zeta basis, and MP2 in that and a quadruple-zeta one, in PySCF (5 atoms): 278 s on 8 vCPUs (AMD EPYC).", "CCSD(T) in a triple-zeta basis, and MP2 in that and a quadruple-zeta one, in PySCF (16 atoms): 439 s on 16 vCPUs (AMD EPYC).", "CCSD(T) in a triple-zeta basis, and MP2 in that and a quadruple-zeta one, in PySCF (19 atoms): 7,511 s on 32 vCPUs (Intel Xeon).", "CCSD(T) in a triple-zeta basis, and MP2 in that and a quadruple-zeta one, in PySCF (2 atoms): 4 s on 4 vCPUs (AMD EPYC)."]}